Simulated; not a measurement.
{"property": "how strain changes a point defect's energies", "host": "α-quartz", "formula": "SiO2", "defect": "N on a site of O paired with a vacancy of O", "symbol": "N_O–v_O", "method": "Plane-wave PAW DFT, in a supercell of 144 sites with one k-point away from Γ, Gaussian smearing of 0.01 eV and no symmetry, at 0 K and without vibrations, dispersion or spin–orbit coupling. Each charge starts from its own lowest site, structure and spin, which a search of many sites, rebonded shapes and random moves had found in r²SCAN and HSE06, without strain and with an older build. HSE06 relaxed the atoms to 0.005 eV/Å without strain, and to 0.01 at each strain of the series. DD-r²SCAN and r²SCAN each moved the atoms again, without strain. Each method has its own lattice and elastic constants, and its cutoff's middle is 510 eV in HSE06, 570 eV in DD-r²SCAN and 570 eV in r²SCAN. DD-r²SCAN is a dielectric-dependent global hybrid on r²SCAN, whose 41.7% of exact exchange is the inverse of r²SCAN's optical permittivity. G₀W₀ gives only the slope of the host's gap, on r²SCAN's orbitals and lattice and among 4×4×2 k-points, and warned that its gap or screening isn't converged. Each relaxed cell was searched for lower electronic states. A strained one starts from the unstrained structure and magnetic order, so another form may come lower under strain. Dipoles come from the stress less the perfect supercell's, averaged over the defect's own symmetry. Charged formation energies have Kumagai and Oba's correction, with r²SCAN's static permittivity and its slope in the strain. Their dipoles take the band edge's own slope, in place of the program's estimated offset.", "known_error": "Against measurements, and as a share of their mean size, HSE06 missed the volumes of 12 dopants in Si, Ge, GaAs and diamond by 20% on average, the pressure shifts of 16 levels in Si, Ge, GaAs and InP by 19%, and the traceless dipoles of 6 defects in Si and diamond by 26%, with every clear sign right. Most of those levels' shifts are largely the band's own. No other host was checked, and so no oxide or nitride.", "definitions": "Strain and stress are positive in tension. The conventional cell's a lies along x and its b in the plane of x and y, and tensors are listed as xx, yy, zz, yz, xz and xy. The elastic dipole is minus the formation energy's slope in the strain, with the atoms' chemical potentials fixed. The relaxation volume is that energy's slope in the pressure, where 1 Å³ is 6.24 meV/GPa. It's the crystal's change of volume at a fixed number of sites. An atom's listed neighbours are only its nearest, and may leave out bonds that are over about a tenth longer. So these volumes and the series leave out the new site that a vacancy's atom may take elsewhere, which its formation volume and enthalpy would include. A charged defect's values depend on where its electrons go, and have the Fermi level tied to the valence band's top unless they name the conduction band. Where a strain splits either edge, dipoles and slopes take its mean, while the series takes the highest valence state and the lowest conduction one. Under biaxial strain the crystal is a film on the named plane with a free face, and under uniaxial stress a bar along the named direction with free sides, both by linear elasticity. Slopes are for the printed orientation under each equivalent plane or direction. The series takes at each sign the one that lowers the energy most, as if the defect could turn. The values hold only for the printed form and its copies under the host's symmetry. Any form on an unlike site or along an unlike bond wasn't strained, though it can lie close in energy and have slopes of the other sign.", "notes": ["In this host relaxation volumes, and the slopes that follow from them, can depend on the supercell's size. In r²SCAN a larger supercell changed 5 of 14 tested states' relaxation volumes in this host by 12 to 26%.", "A charged state's volume from the pressure series' energies is rough in this host. A level that involves a strongly relaxed state can depend on the cell. ", "By the search it can also take the charge 0, +1 and +2, at which it wasn't strained.", "In HSE06 the relaxation volume of the charge -1 is -1.9 Å³ by the energies at the two pressures, against -3.0 by the stress, so it's unsure or changes quickly with the volume."], "host_crystal": {"space_group": "P3_221", "a_b_c_Å": {"HSE06": [4.982, 4.982, 5.467], "DD-r²SCAN": [4.904, 4.904, 5.392], "r²SCAN": [4.919, 4.919, 5.416]}, "volume_per_atom_Å3": {"HSE06": 13.06, "DD-r²SCAN": 12.48, "r²SCAN": 12.61}, "bulk_modulus_GPa": {"HSE06": 32, "DD-r²SCAN": 36, "r²SCAN": 38}, "elastic_constants_in_HSE06_GPa": {"C11": 87, "C12": -3, "C13": 7, "C14": 20, "C24": -20, "C33": 94, "C44": 55, "C56": 20, "C66": 45}, "band_gap_eV": {"HSE06": 7.7, "DD-r²SCAN": 10.63, "r²SCAN": 6.61}, "gap_under_pressure_meV_per_GPa": {"HSE06": 105.0, "DD-r²SCAN": 129.0, "r²SCAN": 93.1, "G₀W₀": 77.2}, "dipole_to_add_per_unit_charge_for_the_conduction_band_in_HSE06_eV": [3.5, 3.5, 3.0, 0.0, 0.0, 0.0]}, "states": [{"charge": -1, "net_spin_μB": 0, "structure_in_HSE06": {"point_group_within_0.1_Å": "1", "in_words": "One N has 2 Si at 1.62 Å, and lies 0.27 Å from a site of O, which in the perfect crystal has 2 neighbours at a mean 1.61 Å. A site of O, which in the perfect crystal has 2 neighbours at a mean 1.61 Å, is empty, with 2 Si at 1.26 to 1.34 Å from its middle. The host's other largest moves are O by 0.62 Å, Si by 0.38 Å, O by 0.37 Å and O by 0.31 Å.", "nearest_atoms_Å": ["N 0.07 -0.53 1.11", "Si -0.77 0.23 -0.04", "Si 0.30 1.86 -1.50", "Si 0.41 -1.92 1.86", "O -1.70 -0.73 -1.01", "O -1.91 1.28 0.60", "O -2.49 -3.31 -0.82"]}, "Bader_charges_and_volumes_in_HSE06": "N -2.33 e and 23.9 Å³; the perfect host's O -1.68 e and 18.2 Å³; the perfect host's Si +3.35 e and 2.7 Å³", "elastic_dipole_eV": {"HSE06": [1.9, -2.1, -1.9, 3.1, 0.5, -3.4], "DD-r²SCAN": [2.1, -1.6, -1.9, 3.3, 0.2, -2.7], "r²SCAN": [1.9, -1.4, -1.9, 3.2, 0.5, -2.2]}, "relaxation_volume_Å3": {"HSE06": -3.0, "DD-r²SCAN": -1.5, "r²SCAN": -1.3}, "relaxation_volume_with_the_Fermi_level_at_the_conduction_band_Å3": {"HSE06": -19.9, "DD-r²SCAN": -22.2, "r²SCAN": -16.2}, "slopes_of_the_formation_energy": {"meV_per_%_of_biaxial_strain": {"(0 0 1)": {"HSE06": -1, "DD-r²SCAN": -8, "r²SCAN": -10}}, "meV_per_%_of_strain_under_uniaxial_stress": {"[1 0 0]": {"HSE06": -10, "DD-r²SCAN": -11, "r²SCAN": -12}, "[1 1 0]": {"HSE06": 37, "DD-r²SCAN": 28, "r²SCAN": 24}, "[0 1 0]": {"HSE06": -28, "DD-r²SCAN": -27, "r²SCAN": -25}}}}], "agreement_of_the_methods": "Each of the defect's volumes and slopes has 3 methods. Of the 6 that aren't close to zero, they agree on every sign, and their range is a median 31% of the largest size.", "series_in_HSE06": {"hydrostatic_pressure": {"volume_change_%": [-1.5, 0.0, 1.5], "pressure_GPa": [0.52, 0.0, -0.45], "band_gap_eV": [7.754, 7.702, 7.649], "charge_-1": {"change_in_formation_energy_meV": [-7, 0, 5], "mean_distance_from_N_to_its_2_nearest_Si_Å": [1.618, 1.618, 1.618], "mean_distance_from_an_empty_site_of_O_to_its_neighbours_Å": [1.309, 1.302, 1.294]}}, "biaxial_strain_on_(0 0 1)": {"strain_%": [-2.0, -1.0, 0.0, 1.0, 2.0], "stress_GPa": [-1.82, -0.88, 0.0, 0.78, 1.53], "volume_change_per_unit_strain": 1.85, "band_gap_eV": [7.834, 7.768, 7.702, 7.633, 7.55], "rise_of_the_valence_top_beyond_its_mean_slope_meV": [-1, -1, 0, 4, 21], "charge_-1": {"change_in_formation_energy_meV": [8, 4, 0, -4, -14], "mean_distance_from_N_to_its_2_nearest_Si_Å": [1.618, 1.618, 1.618, 1.618, 1.619], "mean_distance_from_an_empty_site_of_O_to_its_neighbours_Å": [1.321, 1.312, 1.302, 1.291, 1.283]}}, "uniaxial_stress_along_[1 0 0]_unless_another_is_named": {"strain_%": [-1.0, 0.0, 1.0], "stress_GPa": [-0.8, 0.0, 0.8], "volume_change_per_unit_strain": 0.89, "band_gap_eV": [7.733, 7.702, 7.657], "rise_of_the_valence_top_beyond_its_mean_slope_meV": [0, 0, 13], "charge_-1": {"direction": ["[1 1 0]", null, "[0 1 0]"], "change_in_formation_energy_meV": [-30, 0, -42], "mean_distance_from_N_to_its_2_nearest_Si_Å": [1.618, 1.618, 1.618], "mean_distance_from_an_empty_site_of_O_to_its_neighbours_Å": [1.31, 1.302, 1.295]}}}, "run_times": ["HSE06 relaxation and search for lower states of the perfect supercell, in the DFT code (144 atoms): 24 s on one H200.", "HSE06 relaxation and search for lower states, in the DFT code (143 atoms): 22 s on one H200.", "HSE06 relaxations and searches for lower states under strain of the perfect supercell, in the DFT code, 2 runs (144 atoms): 36 to 37 s each on one H100.", "HSE06 relaxations and searches for lower states under strain of the perfect supercell, in the DFT code, 2 runs (144 atoms): 38 to 68 s each on one H200.", "HSE06 relaxations and searches for lower states under strain, in the DFT code (143 atoms): 121 s on one H200.", "DD-r²SCAN relaxation and search for lower states of the perfect supercell, in the DFT code (144 atoms): 47 s on one H200.", "DD-r²SCAN relaxation and search for lower states, in the DFT code (143 atoms): 40 s on one H200.", "r²SCAN relaxation and search for lower states of the perfect supercell, in the DFT code (144 atoms): 97 s on 8 vCPUs (AMD EPYC).", "r²SCAN relaxation and search for lower states, in the DFT code (143 atoms): 144 s on 8 vCPUs (Intel Xeon)."]}